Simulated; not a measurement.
{"material": "P6/mmm TaB₂(0001) on I-42d ZnSnP₂(110)", "family": "metals on semiconductors and insulators", "design": {"substrate": "ZnSnP2", "film": "TaB2", "fit": 1}, "method": "One abrupt interface between two stoichiometric slabs in vacuum, at 0 K, with the film strained to the substrate. Indices are on the axes of each space group's standard setting. Each crystal was relaxed beforehand in r²SCAN+rVV10 in VASP. The learned potential PET-MAD ranked its faces and endings, and with D3 chose the arrangement, and but for magnetic metals and some other magnets set the film's thinning and inner displacements and each slab's far face, which DFT holds as they are. r²SCAN+rVV10 in our DFT code (PAW, 480 eV, dipole correction) relaxed up to 6 Å on each side of the interface, and the same atoms of each slab alone, for up to three pairs of endings. The values are those of the pair with the highest work of separation less the cost of its two cuts, which is the potential's less what the bare slabs gain in DFT. Band edges are those of the unstrained bulk crystals in HSE06, plus any spin–orbit shift from r²SCAN in VASP, lined up by the atoms' potentials in each slab's middle, and followed to the interface along any field there.", "check_against_measurements": {"summary": "The barriers were compared with published measurements on 249 pairs, whatever face was measured and with a pair's two barriers related by its measured gap, and were 0.45 eV off for electrons and 0.53 for holes (root mean square), with the largest misses on wide gaps. Their differences between two substrates under one metal beat predicting none, though for electrons only narrowly without the gaps of over 5 eV, but those between two metals on one substrate didn't: they were 0.44 eV off against 0.38, though 70% of those measured at 0.2 eV or more had the right sign. The works were compared with those of 62 pairs, mostly from liquid drops on ceramics or glass and then raised by 28% (the median by which the solid metals' calculated surface energies exceed their liquids' measured surface tensions), and were 0.76 J/m² too high on average, most of all on nitrides, SiC and diamond, and their differences were worse than predicting none (1.04 against 0.54 J/m²). The dipole is unchecked. Where two metals' barriers were calculated to differ by 0.65 eV or more, the measured difference was typically a third of that, so a ranking of metals is the calculation's, and may not hold in real contacts. The 25 electron barriers that were calculated at 0.6 eV or less, with 1.5 eV or more for holes, were 0.5 eV too low on average. About a fifth of the library was added after this comparison: most of its magnets, ordered alloys and semimetals, every crystal of over 24 atoms, and those with Pr, Nd or a noble gas. Eleven electron barriers with those metals, seven of them Cr's, were then 0.77 eV off, or 0.43 without Cr on BN, which was 2.2 eV too low. Three more were stopped unfinished.", "properties": {"electron barrier": {"bar": "missed, with an error in a change of substrate of 0.63 eV, against a bar of 0.40 and 1.31 for predicting no change", "least_change_taken_as_resolved": "0.65 eV"}, "hole barrier": {"bar": "missed, with an error in a change of substrate of 0.80 eV, against a bar of 0.40 and 1.71 for predicting no change", "least_change_taken_as_resolved": "0.8 eV"}}, "failed": {"a barrier's change between two metals on one substrate": "an error of 0.44 eV, against a bar of 0.40 and 0.38 for predicting no change", "work of separation": "an error in a change of 1.04 J/m², against a bar of 0.45 and 0.54 for predicting no change"}}, "known_limit": "Against measurements of liquid metals on crystals with a gap, this method's works of separation did worse than predicting no change. They are those of ideal, clean faces, and can be many times the measured ones, above all on diamond, SiC and nitrides. Our DFT code often warns that a k-mesh, which is shifted off Γ, lacks the crystal's symmetry. For 107 bulk crystals with that warning, the HSE06 gaps were within 0.1 eV of VASP's. Its effect on the slabs is untested.", "warnings": ["Nothing tests how far the two crystals would react in time, or whether this interface could be grown. Other faces, endings or oxygen contents can give very different values."], "caution": "Some of these results are doubtful; see the notes after them.", "substrate": {"formula": "ZnSnP2", "space_group": "I-42d", "lattice_lengths_A": [5.631, 5.631, 11.285], "face": "(110)", "cells_in_the_ending": 1, "outer_planes_before_relaxing": "ZnSnP₂, ZnSnP₂ at 2.1 Å", "on_the_relaxed_bare_face": "each element's outermost atom lies at a depth of 0.0 Å for P, 0.6 Å for Sn and 0.7 Å for Zn", "hse06_gap_eV": 1.72, "r2scan_rvv10_gap_without_spin_orbit_coupling_eV": 1.29, "spin_orbit_coupling_included": true, "bare_ionisation_energy_eV": 5.61, "bare_electron_affinity_eV": 3.9}, "film": {"formula": "TaB2", "space_group": "P6/mmm", "lattice_lengths_A": [3.082, 3.082, 3.31], "face": "(0001)", "cells_in_the_ending": 1, "outer_planes_before_relaxing": "Ta, B₂ at 1.7 Å", "on_the_relaxed_bare_face": "each element's outermost atom lies at a depth of 0.0 Å for Ta and 1.5 Å for B", "note": "The lattice lengths are the unstrained crystal's, and the bare levels the strained film's.", "bare_work_function_eV": 4.88}, "fit": "11 cells of TaB₂(0001) on 2 of ZnSnP₂(110), with [5-4-10] along [1-10], in 89.9 Å² and 228 atoms; the film is strained by +3.0% and −3.6% in the plane and +0.4% along its normal", "values": {"electron_barrier_eV": 0.91, "hole_barrier_eV": 0.8, "work_of_separation_J_per_m2": 3.21, "shortest_distance_across_A": 2.44, "interface_dipole_eV": 0.07}, "standard_errors": {}, "definitions": {"electron_barrier_eV": "The substrate's conduction edge less the Fermi level.", "hole_barrier_eV": "The Fermi level less the substrate's valence edge.", "work_of_separation_J_per_m2": "The energy to part the interface into two relaxed slabs, with the film still strained.", "shortest_distance_across_A": "The shortest distance between an atom of the substrate and one of the film.", "interface_dipole_eV": "How far joining raises the film's levels against the substrate's, from where a common vacuum level puts them."}, "search": ["the learned potential PET-MAD, with D3's dispersion, relaxed 32 placings of 2 pairs of endings, and has a work of separation of 3.21 J/m² for this one", "ZnSnP₂ ends, before relaxing and in one cell of its face, in ZnSnP₂, ZnSnP₂ at 2.1 Å", "TaB₂ ends, before relaxing and in one cell of its face, in Ta, B₂ at 1.7 Å"], "other_endings": [], "bonding": "shortest distance across 2.44 Å (Ta–P, the film's atom first); contacts within 1.17 times their covalent radii and 0.7 Å of both atoms' shortest: Ta–P 13.4 per nm² at 2.44–2.83 Å, Ta–Zn 6.7 per nm² at 2.63–3.07 Å, Ta–Sn 5.6 per nm² at 2.79–3.03 Å", "structure": {"cell_A": [[4.591, 6.506, 0.0], [-9.221, 6.506, 0.0], [0.0, 0.0, 50.4]], "symbols": "P Zn Sn P P Zn Sn P P Zn Sn P P Zn Sn P P Zn Sn P P Zn Sn P P Zn Sn P P Zn Sn P P Zn Sn P P Zn Sn P P Zn Sn P P Zn Sn P P Zn Sn P P Zn Sn P P Zn Sn P P Zn Sn P P Zn Sn P P Zn Sn P P Zn Sn P P Zn Sn P P Zn Sn P P Zn Sn P P Zn Sn P P Zn Sn P B B Ta B B Ta B B Ta B B Ta B B Ta B B Ta B B Ta B B Ta B B Ta B B Ta B B Ta B B Ta B B Ta B B Ta B B Ta B B Ta B B Ta B B Ta B B Ta B B Ta B B Ta B B Ta B B Ta B B Ta B B Ta B B Ta B B Ta B B Ta B B Ta B B Ta B B Ta B B Ta B B Ta B B Ta B B Ta B B Ta B B Ta B B Ta B B Ta B B Ta B B Ta B B Ta B B Ta B B Ta", "substrate_atoms": 96, "positions_from_the_learned_potential_A": [[-3.33, 7.29, 7.4], [-0.83, 3.08, 7.99], [-5.51, 6.22, 7.96], [1.23, 3.89, 7.33], [-4.7, 10.49, 9.48], [2.24, 3.29, 9.43], [-9.19, 6.5, 9.54], [-6.86, 7.43, 9.65], [1.2, 4.12, 11.44], [-5.76, 6.5, 11.57], [-1.16, 3.24, 11.56], [-3.5, 7.24, 11.64], [-6.97, 7.25, 13.46], [0.0, 0.0, 13.54], [2.3, 3.25, 13.54], [-4.57, 10.64, 13.63], [-3.42, 7.39, 15.45], [-1.16, 3.25, 15.53], [-5.77, 6.51, 15.53], [1.09, 4.0, 15.62], [-4.68, 10.5, 17.44], [2.3, 3.25, 17.52], [0.0, 0.0, 17.52], [-6.87, 7.39, 17.61], [1.19, 4.14, 19.43], [-5.77, 6.51, 19.51], [-1.16, 3.25, 19.51], [-3.52, 7.25, 19.6], [-6.97, 7.25, 21.42], [0.0, 0.0, 21.51], [2.3, 3.25, 21.51], [-4.57, 10.64, 21.59], [-3.42, 7.39, 23.41], [-1.16, 3.25, 23.5], [-5.77, 6.51, 23.5], [1.09, 4.0, 23.58], [-4.7, 10.51, 25.41], [-6.94, 9.69, 25.45], [-9.15, 6.51, 25.43], [-6.79, 7.34, 25.63], [0.89, 3.96, 27.17], [-5.71, 6.51, 27.61], [-1.56, 3.19, 27.6], [-3.45, 7.34, 27.54], [-6.99, 6.99, 29.68], [-0.21, 0.32, 29.45], [1.73, 3.31, 29.36], [-4.14, 10.26, 29.84], [-1.02, 0.79, 7.4], [-3.14, 9.59, 7.99], [1.4, 6.22, 7.96], [-1.08, 10.4, 7.33], [-2.38, 3.98, 9.48], [-0.07, 9.8, 9.43], [-2.28, 6.5, 9.54], [0.04, 7.43, 9.65], [-5.71, 4.12, 11.44], [1.15, 6.5, 11.57], [-3.48, 9.75, 11.56], [3.4, 7.24, 11.64], [-0.06, 7.25, 13.46], [-2.31, 6.51, 13.54], [-4.61, 3.25, 13.54], [-2.26, 4.14, 13.63], [-1.1, 0.88, 15.45], [-3.47, 9.76, 15.53], [1.14, 6.51, 15.53], [-1.22, 10.5, 15.62], [-2.36, 4.0, 17.44], [-4.61, 3.25, 17.52], [-2.31, 6.51, 17.52], [0.04, 7.39, 17.61], [-5.71, 4.14, 19.43], [1.14, 6.51, 19.51], [-3.47, 9.76, 19.51], [3.39, 7.25, 19.6], [-0.06, 7.25, 21.42], [-2.31, 6.51, 21.51], [-4.61, 3.25, 21.51], [-2.26, 4.14, 21.59], [-1.1, 0.88, 23.41], [-3.47, 9.76, 23.5], [1.14, 6.51, 23.5], [-1.22, 10.5, 23.58], [-2.43, 3.99, 25.36], [-0.07, 9.78, 25.49], [-2.31, 6.49, 25.47], [0.04, 7.39, 25.63], [-5.61, 4.16, 27.49], [1.16, 6.29, 27.42], [-3.4, 9.84, 27.45], [3.38, 7.15, 27.42], [1.11, 6.51, 29.82], [-2.09, 7.33, 29.45], [0.39, 9.32, 29.19], [-1.54, 4.81, 29.83], [-2.36, 10.57, 43.07], [-4.18, 10.37, 43.07], [-3.06, 8.99, 41.43], [-2.36, 10.57, 39.79], [-4.18, 10.38, 39.79], [-3.06, 9.0, 38.14], [-2.36, 10.57, 36.48], [-4.18, 10.38, 36.48], [-3.06, 9.0, 34.82], [-2.36, 10.58, 33.18], [-4.17, 10.39, 33.19], [-3.05, 8.98, 31.65], [-7.37, 7.02, 43.07], [0.02, 0.32, 43.07], [-3.48, 11.95, 41.43], [-7.38, 7.02, 39.79], [0.03, 0.32, 39.79], [-3.48, 11.95, 38.14], [-7.38, 7.02, 36.48], [0.03, 0.32, 36.48], [-3.48, 11.96, 34.82], [-7.37, 7.03, 33.19], [0.03, 0.32, 33.18], [-3.47, 11.96, 31.57], [-4.86, 8.8, 43.07], [-6.69, 8.6, 43.07], [-5.57, 7.22, 41.43], [-4.87, 8.8, 39.79], [-6.69, 8.6, 39.79], [-5.57, 7.22, 38.14], [-4.87, 8.8, 36.48], [-6.69, 8.6, 36.48], [-5.58, 7.23, 34.83], [-4.86, 8.8, 33.19], [-6.68, 8.61, 33.17], [-5.54, 7.18, 31.66], [-1.08, 1.7, 43.07], [1.68, 8.01, 43.07], [2.81, 6.63, 41.43], [-1.09, 1.7, 39.79], [1.68, 8.01, 39.79], [2.81, 6.63, 38.14], [-1.09, 1.7, 36.48], [1.69, 8.01, 36.48], [2.81, 6.63, 34.82], [-1.08, 1.71, 33.18], [1.67, 8.01, 33.18], [2.78, 6.66, 31.65], [1.43, 3.48, 43.07], [-0.4, 3.28, 43.07], [0.72, 1.9, 41.43], [1.42, 3.47, 39.79], [-0.4, 3.28, 39.79], [0.72, 1.9, 38.14], [1.42, 3.47, 36.48], [-0.4, 3.28, 36.48], [0.73, 1.9, 34.82], [1.42, 3.48, 33.17], [-0.39, 3.28, 33.17], [0.74, 1.87, 31.62], [-5.29, 11.76, 43.07], [2.11, 5.05, 43.07], [-5.99, 10.18, 41.43], [-5.29, 11.75, 39.79], [2.11, 5.05, 39.79], [-5.99, 10.18, 38.14], [-5.29, 11.76, 36.48], [2.11, 5.06, 36.48], [-5.99, 10.18, 34.82], [-5.28, 11.76, 33.17], [2.11, 5.05, 33.17], [-5.94, 10.2, 31.62], [-4.01, 2.88, 43.07], [-1.25, 9.19, 43.07], [-0.13, 7.81, 41.43], [-4.02, 2.88, 39.79], [-1.25, 9.2, 39.79], [-0.13, 7.81, 38.14], [-4.02, 2.88, 36.48], [-1.25, 9.2, 36.48], [-0.12, 7.81, 34.83], [-4.03, 2.88, 33.19], [-1.26, 9.2, 33.2], [-0.16, 7.83, 31.61], [-1.51, 4.66, 43.07], [-3.33, 4.46, 43.07], [-2.21, 3.08, 41.43], [-1.51, 4.66, 39.79], [-3.33, 4.46, 39.79], [-2.21, 3.08, 38.14], [-1.51, 4.66, 36.48], [-3.33, 4.46, 36.48], [-2.21, 3.08, 34.82], [-1.51, 4.65, 33.2], [-3.34, 4.45, 33.21], [-2.22, 3.12, 31.62], [1.0, 6.43, 43.07], [-0.82, 6.23, 43.07], [0.3, 4.85, 41.43], [1.0, 6.43, 39.79], [-0.82, 6.24, 39.79], [0.3, 4.86, 38.14], [0.99, 6.43, 36.48], [-0.82, 6.24, 36.48], [0.3, 4.85, 34.82], [0.99, 6.43, 33.19], [-0.82, 6.23, 33.18], [0.29, 4.86, 31.58], [-4.44, 5.84, 43.07], [-6.26, 5.64, 43.07], [-5.14, 4.26, 41.43], [-4.44, 5.84, 39.79], [-6.26, 5.65, 39.79], [-5.14, 4.27, 38.14], [-4.45, 5.84, 36.48], [-6.26, 5.65, 36.48], [-5.15, 4.26, 34.83], [-4.45, 5.84, 33.24], [-6.27, 5.65, 33.2], [-5.14, 4.27, 31.7], [-1.93, 7.62, 43.07], [-3.76, 7.42, 43.07], [-2.63, 6.04, 41.43], [-1.94, 7.61, 39.79], [-3.76, 7.42, 39.79], [-2.63, 6.04, 38.14], [-1.94, 7.61, 36.48], [-3.75, 7.42, 36.48], [-2.63, 6.03, 34.83], [-1.93, 7.61, 33.22], [-3.76, 7.42, 33.23], [-2.67, 6.04, 31.71]], "relaxed_positions_A": [[-3.33, 7.29, 7.4], [-0.83, 3.08, 7.99], [-5.51, 6.22, 7.96], [1.23, 3.89, 7.33], [-4.7, 10.49, 9.48], [2.24, 3.29, 9.43], [-9.19, 6.5, 9.54], [-6.86, 7.43, 9.65], [1.2, 4.12, 11.44], [-5.76, 6.5, 11.57], [-1.16, 3.24, 11.56], [-3.5, 7.24, 11.64], [-6.97, 7.25, 13.46], [0.0, 0.0, 13.54], [2.3, 3.25, 13.54], [-4.57, 10.64, 13.63], [-3.42, 7.39, 15.45], [-1.16, 3.25, 15.53], [-5.77, 6.51, 15.53], [1.09, 4.0, 15.62], [-4.68, 10.5, 17.44], [2.3, 3.25, 17.52], [0.0, 0.0, 17.52], [-6.87, 7.39, 17.61], [1.19, 4.14, 19.43], [-5.77, 6.51, 19.51], [-1.16, 3.25, 19.51], [-3.52, 7.25, 19.6], [-6.97, 7.25, 21.42], [0.0, 0.0, 21.51], [2.3, 3.25, 21.51], [-4.57, 10.64, 21.59], [-3.42, 7.39, 23.41], [-1.16, 3.25, 23.5], [-5.77, 6.51, 23.5], [1.09, 4.0, 23.58], [-4.73, 10.52, 25.37], [-6.94, 9.7, 25.45], [-9.15, 6.52, 25.43], [-6.8, 7.36, 25.62], [0.9, 3.94, 27.2], [-5.76, 6.48, 27.58], [-1.61, 3.2, 27.6], [-3.51, 7.33, 27.54], [-6.96, 6.88, 29.71], [-0.21, 0.46, 29.49], [1.7, 3.32, 29.41], [-4.16, 10.21, 29.84], [-1.02, 0.79, 7.4], [-3.14, 9.59, 7.99], [1.4, 6.22, 7.96], [-1.08, 10.4, 7.33], [-2.38, 3.98, 9.48], [-0.07, 9.8, 9.43], [-2.28, 6.5, 9.54], [0.04, 7.43, 9.65], [-5.71, 4.12, 11.44], [1.15, 6.5, 11.57], [-3.48, 9.75, 11.56], [3.4, 7.24, 11.64], [-0.06, 7.25, 13.46], [-2.31, 6.51, 13.54], [-4.61, 3.25, 13.54], [-2.26, 4.14, 13.63], [-1.1, 0.88, 15.45], [-3.47, 9.76, 15.53], [1.14, 6.51, 15.53], [-1.22, 10.5, 15.62], [-2.36, 4.0, 17.44], [-4.61, 3.25, 17.52], [-2.31, 6.51, 17.52], [0.04, 7.39, 17.61], [-5.71, 4.14, 19.43], [1.14, 6.51, 19.51], [-3.47, 9.76, 19.51], [3.39, 7.25, 19.6], [-0.06, 7.25, 21.42], [-2.31, 6.51, 21.51], [-4.61, 3.25, 21.51], [-2.26, 4.14, 21.59], [-1.1, 0.88, 23.41], [-3.47, 9.76, 23.5], [1.14, 6.51, 23.5], [-1.22, 10.5, 23.58], [-2.44, 4.01, 25.35], [-0.07, 9.79, 25.49], [-2.31, 6.5, 25.48], [0.05, 7.39, 25.64], [-5.68, 4.14, 27.45], [1.2, 6.25, 27.4], [-3.46, 9.84, 27.42], [3.39, 7.16, 27.44], [1.16, 6.53, 29.81], [-2.27, 7.36, 29.5], [0.34, 9.37, 29.21], [-1.52, 4.74, 29.86], [-2.33, 10.56, 43.13], [-4.15, 10.36, 43.13], [-3.03, 8.98, 41.49], [-2.33, 10.56, 39.85], [-4.15, 10.36, 39.85], [-3.03, 8.98, 38.2], [-2.33, 10.56, 36.54], [-4.15, 10.36, 36.54], [-3.02, 8.98, 34.9], [-2.34, 10.57, 33.21], [-4.15, 10.37, 33.25], [-3.05, 8.98, 31.66], [-7.34, 7.01, 43.13], [0.05, 0.3, 43.13], [-3.45, 11.94, 41.49], [-7.35, 7.01, 39.85], [0.06, 0.31, 39.85], [-3.45, 11.94, 38.2], [-7.35, 7.01, 36.54], [0.06, 0.31, 36.54], [-3.45, 11.94, 34.91], [-7.34, 7.01, 33.23], [0.07, 0.31, 33.21], [-3.47, 11.94, 31.58], [-4.83, 8.78, 43.13], [-6.66, 8.58, 43.13], [-5.54, 7.21, 41.49], [-4.84, 8.78, 39.85], [-6.66, 8.59, 39.85], [-5.54, 7.21, 38.2], [-4.84, 8.78, 36.54], [-6.66, 8.59, 36.54], [-5.55, 7.22, 34.92], [-4.83, 8.79, 33.22], [-6.65, 8.59, 33.21], [-5.53, 7.16, 31.67], [-1.05, 1.69, 43.13], [1.71, 7.99, 43.13], [2.84, 6.61, 41.49], [-1.06, 1.69, 39.85], [1.71, 8.0, 39.85], [2.84, 6.62, 38.2], [-1.06, 1.69, 36.54], [1.72, 8.0, 36.54], [2.84, 6.61, 34.9], [-1.04, 1.68, 33.22], [1.7, 7.99, 33.22], [2.78, 6.66, 31.67], [1.45, 3.46, 43.13], [-0.37, 3.26, 43.13], [0.75, 1.88, 41.49], [1.45, 3.46, 39.85], [-0.37, 3.27, 39.85], [0.75, 1.88, 38.2], [1.45, 3.46, 36.54], [-0.37, 3.27, 36.54], [0.77, 1.89, 34.9], [1.46, 3.46, 33.2], [-0.36, 3.26, 33.2], [0.8, 1.85, 31.64], [-5.26, 11.74, 43.13], [2.14, 5.04, 43.13], [-5.96, 10.16, 41.49], [-5.26, 11.74, 39.85], [2.14, 5.04, 39.85], [-5.96, 10.17, 38.2], [-5.26, 11.74, 36.54], [2.14, 5.04, 36.54], [-5.97, 10.17, 34.9], [-5.26, 11.75, 33.2], [2.15, 5.04, 33.2], [-5.9, 10.17, 31.65], [-3.98, 2.87, 43.13], [-1.22, 9.18, 43.13], [-0.1, 7.8, 41.49], [-3.99, 2.87, 39.85], [-1.22, 9.18, 39.85], [-0.1, 7.8, 38.2], [-3.99, 2.87, 36.54], [-1.22, 9.18, 36.54], [-0.09, 7.79, 34.9], [-4.0, 2.86, 33.21], [-1.24, 9.19, 33.23], [-0.11, 7.82, 31.63], [-1.48, 4.64, 43.13], [-3.3, 4.44, 43.13], [-2.18, 3.07, 41.49], [-1.48, 4.64, 39.85], [-3.3, 4.45, 39.85], [-2.18, 3.07, 38.2], [-1.48, 4.64, 36.54], [-3.3, 4.45, 36.54], [-2.19, 3.06, 34.9], [-1.47, 4.63, 33.25], [-3.31, 4.43, 33.24], [-2.15, 3.1, 31.66], [1.03, 6.42, 43.13], [-0.8, 6.22, 43.13], [0.33, 4.84, 41.49], [1.03, 6.42, 39.85], [-0.79, 6.22, 39.85], [0.33, 4.84, 38.2], [1.02, 6.42, 36.54], [-0.79, 6.22, 36.54], [0.33, 4.84, 34.89], [1.02, 6.42, 33.24], [-0.8, 6.22, 33.21], [0.31, 4.87, 31.61], [-4.41, 5.83, 43.13], [-6.24, 5.63, 43.13], [-5.11, 4.25, 41.49], [-4.41, 5.83, 39.85], [-6.23, 5.63, 39.85], [-5.11, 4.25, 38.2], [-4.42, 5.83, 36.54], [-6.23, 5.63, 36.54], [-5.11, 4.25, 34.89], [-4.42, 5.83, 33.26], [-6.25, 5.64, 33.24], [-5.12, 4.27, 31.73], [-1.9, 7.6, 43.13], [-3.73, 7.4, 43.13], [-2.6, 6.02, 41.49], [-1.91, 7.6, 39.85], [-3.73, 7.41, 39.85], [-2.6, 6.03, 38.2], [-1.91, 7.6, 36.54], [-3.72, 7.41, 36.54], [-2.59, 6.02, 34.91], [-1.91, 7.6, 33.23], [-3.72, 7.41, 33.25], [-2.63, 6.0, 31.72]], "largest_force_eV_per_A": 0.076}, "notes_on_the_results": {"warnings": ["The joined cell has rearranged, moving an atom of P in ZnSnP₂ by 1.5 Å, and another search could end elsewhere.", "The crystals have begun to react or mix, and the values include that. These atoms have lost at least half of their shortest bonds to their own crystal, and are bonded to the other: 1 P of ZnSnP₂ (from Zn to Ta)."]}, "run_times": ["structure search with the learned potential PET-MAD and D3 (228 atoms): 350 s on 16 vCPUs (Intel Xeon).", "r²SCAN+rVV10 potentials and edges of a bulk crystal in our DFT code (8 atoms): 7 s on 16 vCPUs (AMD EPYC).", "HSE06 band edges of a bulk crystal in our DFT code (8 atoms): 9 s on 16 vCPUs (AMD EPYC).", "r²SCAN+rVV10 relaxation of a slab in our DFT code, 3 runs (96 to 228 atoms): 111 to 858 s each on 16 vCPUs (Intel Xeon).", "r²SCAN+rVV10 single point of a slab in our DFT code (228 atoms): 276 s on 60 vCPUs (AMD EPYC).", "r²SCAN+rVV10 single point of a slab in our DFT code, 2 runs (96 to 132 atoms): 112 to 290 s each on 16 vCPUs (Intel Xeon)."]}